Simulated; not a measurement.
{"formula": "Y3Si2S8Br", "space_group": "C2/c", "property": "orbital make-up of the electronic states", "method": {"name": "r²SCAN, with Löwdin's projections of the states", "program": "our DFT code", "known_error": "In our tests on 61 crystals, our DFT code and VASP agreed within 0.05 eV on a centre and 1 point on a share nine times in ten, but another choice of orbitals often changes a share by 10 to 60% of itself, and typically moves a centre by 0.1 eV, or by 0.3 for an early metal's d and 0.7 for a metal's p."}, "notes": ["Our DFT code projects the states on free atoms' orbitals, made orthogonal by Löwdin's method, and our own script averages over energy, so counts and shares are approximate.", "A shell's centre is the mean energy of the middle 80% of its filled states, over all its element's atoms, and its marks are the means around their 10% and 90% points. Its count includes its share of the bonds, so a formally empty shell has one too.", "Energies are from the valence-band top, and states are counted down to −17 eV. A shell may have gaps between its marks, so its centre is a mean and needn't be a level. Weight in a distant band can pull a mark far out, and the centre too.", "The shares of the highest filled and the lowest empty state are means over any states that are degenerate with them. Those within 0.3 eV can differ, since a flatter band nearby can outweigh that state.", "The rest of the states lies in shells that aren't named, such as most elements' outer s, or in no orbital, as between the atoms. Most metals' empty p shells aren't projected on, so their neighbours' counts and shares take in part of that weight.", "The d shell of Y is wide enough to take in part of the neighbours' states, so its weight in the filled states can be too high.", "These states are calculated without spin–orbit coupling, which would split Br 4p.", "The remaining notes are on the crystal's structure and ground state.", "The gap in r²SCAN is typically 20 to 30% too narrow, by our tests."], "structure": {"cell": {"a": 15.784, "b": 7.437, "c": 10.773, "beta": 101.38}, "sites": [["Y", "4e", 0, 0.1455, 0.25], ["Y", "8f", 0.204, 0.3719, 0.6789], ["Si", "8f", 0.1559, 0.0392, 0.0198], ["S", "8f", 0.0688, 0.174, 0.5258], ["S", "8f", 0.141, 0.2604, 0.1375], ["S", "8f", 0.1425, 0.0948, 0.8247], ["S", "8f", 0.218, 0.4383, 0.4105], ["Br", "4e", 0, 0.5193, 0.25]], "relaxed_in": "r²SCAN", "starting_structure": "a guess, made by putting other elements into another crystal's structure, and relaxing or resizing it with learned potentials"}, "values": {"filled_shells": {"Y 4d": {"electrons_per_atom": 1.6, "centre_eV": null, "lower_mark_eV": null, "upper_mark_eV": -0.7}, "Si 3p": {"electrons_per_atom": 2.2, "centre_eV": null, "lower_mark_eV": null, "upper_mark_eV": -2.6}, "S 3p": {"electrons_per_atom": 4.7, "centre_eV": -2.3, "lower_mark_eV": null, "upper_mark_eV": -0.5}, "Br 4p": {"electrons_per_atom": 5.4, "centre_eV": -1.48, "lower_mark_eV": -3.0, "upper_mark_eV": -0.4}}, "shares_within_0.3_eV_of_the_valence_band_top_percent": {"S 3p": 79, "Br 4p": 12, "Y 4d": 5, "Si 3p": 1, "the rest": 3}, "shares_within_0.3_eV_of_the_conduction_band_bottom_percent": {"Y 4d": 65, "S 3p": 8, "Si 3p": 4, "Br 4p": 1, "the rest": 21}, "shares_of_the_highest_filled_state_percent": {"S 3p": 80, "Br 4p": 14, "Y 4d": 2, "the rest": 3}, "shares_of_the_lowest_empty_state_percent": {"Y 4d": 63, "S 3p": 11, "Si 3p": 2, "Br 4p": 1, "the rest": 24}}, "ground_state": {"method": "r²SCAN", "program": "our DFT code", "energy_above_hull_meV_per_atom": 17, "magnetic_order": "none"}, "notes_on_the_results": {"notes": ["Part of Y 4d lies far down, among the s bands, which pull its lower mark down to −11.8 eV, and can pull its centre too, which comes out at −3.30 eV, so neither is given as a value.", "Part of Si 3p lies far down, among the s bands, which pull its lower mark down to −12.5 eV, and can pull its centre too, which comes out at −6.90 eV, so neither is given as a value.", "Part of S 3p lies far down, among the s bands, which pull its lower mark down to −5.0 eV, so that isn't given as a value."]}, "run_times": {"this_property": ["Our DFT code, r²SCAN single point with density of states (28 atoms, 48 k-points, 486-point k-mesh for the density of states): 2.9 min on 16 vCPUs (Intel Xeon)."]}}